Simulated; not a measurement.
{"formula": "La6ZnGe2S14", "space_group": "P3", "property": "effective masses", "method": {"name": "r²SCAN without spin–orbit coupling or phonons, as the bare bands' conductivity masses, averaged over each edge's carriers at 300 K", "program": "The DFT code and BoltzTraP2 26.3.1", "known_error": "In our tests against HSE06 with spin–orbit coupling, r²SCAN's mean masses were 8% off for the electrons of 12 semiconductors and 13% off for the holes of nine, which were mostly too light."}, "notes": ["A carrier's mass is the harmonic mean over directions.", "The distance to the next band is the least at one k-point, among the states within 0.1 eV of the edge.", "Coordinates of k are in the reciprocal axes of the conventional cell.", "The remaining notes are on the crystal's structure and ground state.", "The gap in r²SCAN is typically 20 to 30% too narrow, by our tests."], "values": {"electron_mass_mₑ": 1.1, "electron_masses_by_direction_mₑ": {"in the ab plane": 1.4, "along c": 0.72}, "electron_density_of_states_mass_mₑ": 1.6, "effective_density_of_conduction_states_at_300_K_per_cm3": 5.2e+19, "conduction_bottom_at": "near k = (0.31, 0.31, 0)", "distance_to_the_next_conduction_band_eV": 0.28, "hole_mass_mₑ": 1.5, "hole_masses_by_direction_mₑ": {"in the ab plane": 2.8, "along c": 0.77}, "hole_density_of_states_mass_mₑ": 1.7, "effective_density_of_valence_states_at_300_K_per_cm3": 5.3e+19, "valence_top_at": "Γ", "distance_to_the_next_valence_band_eV": 0.01}, "structure": {"cell": {"a": 10.365, "c": 5.853}, "sites": [["La", "3d", 0.125, 0.3547, 0], ["La", "3d", 0.357, 0.2301, 0.4952], ["Zn", "1a", 0, 0, 0.7433], ["Ge", "1b", "1/3", "2/3", 0.4188], ["Ge", "1c", "2/3", "1/3", 0.91], ["S", "1b", "1/3", "2/3", 0.7905], ["S", "1c", "2/3", "1/3", 0.2827], ["S", "3d", 0.0868, 0.2418, 0.5277], ["S", "3d", 0.1082, 0.5868, 0.2696], ["S", "3d", 0.2442, 0.159, 1.0015], ["S", "3d", 0.522, 0.1077, 0.7632]], "relaxed_in": "r²SCAN", "starting_structure": "a guess, made by putting other elements into another crystal's structure, and relaxing or resizing it with learned potentials"}, "ground_state": {"method": "r²SCAN", "program": "dft", "energy_above_hull_meV_per_atom": 0, "magnetic_order": "none"}, "run_times": {"this_property": ["r²SCAN single point with band energies, 6 runs (23 atoms, 24 k-points): from 25 s (bands at 22 k-points) to 2.3 min (bands at 320 k-points) on 16 vCPUs (AMD EPYC), summing to 8.0 min.", "r²SCAN single point with band energies (23 atoms, 24 k-points, bands at 1 k-point): 26 s on 4 vCPUs (AMD EPYC).", "BoltzTraP2, band interpolation and Boltzmann transport (23 atoms, 8 bands, 448 irreducible k-points): 16 s on 4 vCPUs (AMD EPYC).", "Together these used 2.2 vCPU-hours."]}}